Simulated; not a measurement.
{"property": "wetting of a surface by a metal: the energies of its first pseudomorphic layers", "metal": "Ti", "substrate": "Pt(110)", "series": ["Whole layers on Pt(110), by the metal", "Whole layers of Ti, by the substrate"], "slab": "The slab was cut from the bulk crystal, and its lowest 3 atoms are held. Its cell has 11 atoms.", "method": "Plane-wave PAW DFT, with a dipole correction, a 17×12 k-mesh shifted off Γ and 0.15 eV of Gaussian smearing, from which the energies are extrapolated to none. r²SCAN+rVV10 (cutoff 570 eV) chose the structures. PBEsol (420 eV), rev-vdW-DF2 (420 eV) and RPBE (420 eV) relaxed those again wherever they give a value, with no wider search. Each of these has its own lattice constant. In the DFT code each final energy had a search for lower electronic states with collinear spins, which doesn't try every magnetic order. There is no spin–orbit, zero-point or thermal term, and no vibrations were calculated. The free atom is in each method's lowest state, which needn't be the real atom's.", "search": "Each layer has one atom in the face's smallest cell. It was relaxed from each deep hollow of the best stack so far. The stacks of two and three were also built whole on the clean slab, with each layer in either of its two deepest places, and relaxed. Each method then relaxed the best again from a shifted start with no symmetry, while the other places may be saddles. The buried layer began as the first, with its atom and the substrate's top one swapped. The face's smallest cell allows nothing with a longer period, such as a slightly denser or looser layer, a dislocation, a ripple, or an alloy or antiferromagnetic order within a layer, any of which could lie lower. The clean face is unreconstructed too, which favours wetting where the real one reconstructs.", "definitions": "A layer's energy is the best stack's with it less the best without it, for each atom, over the unstrained bulk metal. If the first is negative, a whole layer is lower than large islands on this bare surface, so the metal wets it in equilibrium. If it's positive, this pseudomorphic layer alone doesn't wet.", "known_errors": "This method missed our own mark against measurements. In r²SCAN+rVV10 the first layer's sign gave the observed growth in 29 of 35 pairs, and wrongly said 'wets' in 1 and 'does not wet' in 5, while guessing that metals alone are wetted gets 29. Most of the latter misses are cobalt's. Real growth needn't be in equilibrium, and no nitride or carbide was among those pairs. On twelve of their own faces, metals' layers, which should be zero, were within 0.04 eV of it (about 1% of their cohesive energies). The smallest cell can hold a layer that isn't stable. ", "doubts": ["Some of these results are doubtful; see the notes after them."], "layers'_energies_over_the_bulk_metal_eV": {"layer 1": {"r²SCAN+rVV10": -2.17, "PBEsol": -1.94, "rev-vdW-DF2": -1.91, "RPBE": -1.75}, "layer 2": {"r²SCAN+rVV10": 0.47, "PBEsol": 0.4, "rev-vdW-DF2": 0.4, "RPBE": 0.47}, "layer 3": {"r²SCAN+rVV10": -0.2, "PBEsol": -0.29, "rev-vdW-DF2": -0.31, "RPBE": -0.25}}, "agreement_on_the_sign": {"layer 1": "all 4 methods agree", "layer 2": "all 4 methods agree", "layer 3": "all 4 methods agree"}, "first_layer's_change_of_the_surface_energy_J_per_m2": {"r²SCAN+rVV10": -3.19, "PBEsol": -2.87, "rev-vdW-DF2": -2.77, "RPBE": -2.48}, "first_layer's_binding_against_free_atoms_eV": {"r²SCAN+rVV10": 7.05, "PBEsol": 7.76, "rev-vdW-DF2": 7.3, "RPBE": 6.56}, "first_layer_buried_under_the_substrate's_top_layer_over_lying_on_it_eV": {"r²SCAN+rVV10": -0.64, "PBEsol": -0.71, "rev-vdW-DF2": -0.76, "RPBE": -0.81}, "free_atom's_unpaired_electrons": {"r²SCAN+rVV10": 4.0, "PBEsol": 4.0, "rev-vdW-DF2": 3.5, "RPBE": 3.7}, "bulk_metal_cohesive_energy_eV": {"r²SCAN+rVV10": 4.88, "PBEsol": 5.82, "rev-vdW-DF2": 5.38, "RPBE": 4.81}, "in_r²SCAN+rVV10": {"surface_cell_ang": [[2.776, 0.0], [0.0, 3.926]], "bulk_metal": "hcp, with a = 2.928 Å and c = 4.625 Å", "principal_strains_of_the_layers_percent": {"against fcc (110) at the same volume per atom": [-4.1, -4.1]}, "clean_slab": {"work_function_eV": 5.38}, "with 1 layer": {"neighbours_beneath_from_the_first_layer_up": ["1 Pt at 2.54 Å and 4 Pt at 2.61 Å, and straight above Pt at a depth of 2.54 Å"], "bader_charges_from_the_first_layer_up_e": [1.24], "Hirshfeld_moments_from_the_first_layer_up_muB": [-0.92], "top_layer's_d_band_centre_within_-10_to_8_eV_of_the_Fermi_level_eV": 0.77, "work_function_eV": 3.36, "atoms_ang": ["Pt 0.000 0.000 2.000", "Pt 1.388 1.963 3.388", "Pt 0.000 0.000 4.776", "Pt 1.387 1.963 6.178", "Pt -0.002 0.000 7.560", "Pt 1.386 1.963 8.951", "Pt -0.002 0.000 10.350", "Pt 1.386 1.963 11.751", "Pt -0.001 0.000 13.157", "Pt 1.386 1.963 14.572", "Pt -0.003 0.000 16.111", "Ti 1.384 1.963 17.116"]}, "with 2 layers": {"neighbours_beneath_from_the_first_layer_up": ["4 Pt at 2.64 Å and 1 Pt at 2.65 Å, and straight above Pt at a depth of 2.65 Å", "1 Pt at 2.67 Å and 4 Ti at 2.87 Å, and straight above Pt at a depth of 2.67 Å"], "bader_charges_from_the_first_layer_up_e": [0.88, 0.39], "Hirshfeld_moments_from_the_first_layer_up_muB": [-0.68, -0.06], "top_layer's_d_band_centre_within_-10_to_8_eV_of_the_Fermi_level_eV": 0.99, "work_function_eV": 3.24, "atoms_ang": ["Pt 0.000 0.000 2.000", "Pt 1.388 1.963 3.388", "Pt 0.000 0.000 4.776", "Pt 1.389 1.963 6.181", "Pt 0.002 0.000 7.557", "Pt 1.392 1.962 8.950", "Pt 0.005 0.000 10.350", "Pt 1.395 1.962 11.739", "Pt 0.009 -0.001 13.166", "Pt 1.400 1.962 14.562", "Pt 0.015 -0.001 16.112", "Ti 1.404 1.962 17.213", "Ti 2.792 3.924 18.782"]}, "with 3 layers": {"neighbours_beneath_from_the_first_layer_up": ["5 Pt at 2.64 Å, and straight above Pt at a depth of 2.64 Å", "1 Pt at 2.74 Å and 4 Ti at 2.91 Å, and straight above Pt at a depth of 2.74 Å", "4 Ti at 2.69 Å and 1 Ti at 2.84 Å, and straight above Ti at a depth of 2.84 Å"], "bader_charges_from_the_first_layer_up_e": [1.19, 0.39, -0.32], "Hirshfeld_moments_from_the_first_layer_up_muB": [0.27, 0.03, -0.1], "top_layer's_d_band_centre_within_-10_to_8_eV_of_the_Fermi_level_eV": 1.23, "work_function_eV": 3.43, "atoms_ang": ["Pt 0.000 0.000 2.000", "Pt 1.388 1.963 3.388", "Pt 0.000 0.000 4.776", "Pt 1.388 1.963 6.179", "Pt 0.000 0.000 7.557", "Pt 1.388 1.963 8.949", "Pt 0.000 0.000 10.347", "Pt 1.388 1.963 11.739", "Pt 0.000 0.000 13.161", "Pt 1.388 1.963 14.558", "Pt 0.000 0.000 16.106", "Ti 1.388 1.963 17.201", "Ti 2.775 3.926 18.844", "Ti 4.163 5.889 20.044"]}, "with the buried layer": {"top_atoms_ang": ["Pt -0.002 0.000 13.142", "Pt 1.385 1.962 14.526", "Ti -0.003 0.000 15.825", "Pt 1.385 1.962 17.204"]}}, "notes_on_the_results": {"doubts": ["The program questioned the state or energy of the stack of 1 in r²SCAN+rVV10 (unconfirmed_state), the stack of 2 in r²SCAN+rVV10 (unconfirmed_state), the stack of 3 in r²SCAN+rVV10 (unconfirmed_state), the stack of 3 in RPBE (unconfirmed_state) and the buried layer in RPBE (unconfirmed_state).", "The clean slab is magnetic in r²SCAN+rVV10, which may be an artefact, and the energies there include whatever of that magnetism the metal quenches."]}, "run_times": ["r²SCAN+rVV10 relaxation of a bulk metal in the DFT code, 2 runs (1 to 2 atoms): 10 to 18 s each on 8 vCPUs (AMD EPYC).", "r²SCAN+rVV10 relaxation of a clean slab (11 atoms): 303 s on 16 vCPUs (AMD EPYC).", "r²SCAN+rVV10 relaxation of whole layers, with the search for lower states, in the DFT code, 12 runs (12 to 14 atoms): 1,276 to 9,737 s each on 8 vCPUs (AMD EPYC, AMD EPYC 9755, Intel Xeon).", "r²SCAN+rVV10 relaxation of whole layers from a shifted start, with no symmetry, in the DFT code, 4 runs (12 to 14 atoms): 338 to 824 s each on 8 vCPUs (AMD EPYC).", "PBEsol relaxation of a bulk metal in the DFT code, 2 runs (1 to 2 atoms): 7 to 9 s each on 8 vCPUs (AMD EPYC).", "PBEsol relaxation of a clean slab (11 atoms): 15 s on 16 vCPUs (AMD EPYC).", "PBEsol relaxation of whole layers, with the search for lower states, in the DFT code, 4 runs (12 to 14 atoms): 248 to 488 s each on 8 vCPUs (AMD EPYC).", "PBEsol relaxation of whole layers from a shifted start, with no symmetry, in the DFT code, 4 runs (12 to 14 atoms): 85 to 207 s each on 8 vCPUs (AMD EPYC).", "rev-vdW-DF2 relaxation of a bulk metal in the DFT code, 2 runs (1 to 2 atoms): 9 s each on 8 vCPUs (AMD EPYC).", "rev-vdW-DF2 relaxation of a clean slab (11 atoms): 21 s on 16 vCPUs (AMD EPYC).", "rev-vdW-DF2 relaxation of whole layers, with the search for lower states, in the DFT code, 4 runs (12 to 14 atoms): 246 to 764 s each on 8 vCPUs (AMD EPYC).", "rev-vdW-DF2 relaxation of whole layers from a shifted start, with no symmetry, in the DFT code, 4 runs (12 to 14 atoms): 98 to 365 s each on 8 vCPUs (AMD EPYC).", "RPBE relaxation of a bulk metal in the DFT code, 2 runs (1 to 2 atoms): 8 to 9 s each on 8 vCPUs (AMD EPYC).", "RPBE relaxation of a clean slab (11 atoms): 15 s on 16 vCPUs (AMD EPYC).", "RPBE relaxation of whole layers, with the search for lower states, in the DFT code, 4 runs (12 to 14 atoms): 345 to 621 s each on 8 vCPUs (AMD EPYC).", "RPBE relaxation of whole layers from a shifted start, with no symmetry, in the DFT code, 4 runs (12 to 14 atoms): 104 to 306 s each on 8 vCPUs (AMD EPYC).", "r²SCAN+rVV10 relaxation of whole layers, with the search for lower states, in the DFT code, 9 runs (13 to 14 atoms): 1,536 to 9,319 s each on 16 vCPUs (AMD EPYC, AMD EPYC 9755, Intel Xeon).", "relaxation of a stack of layers in the DFT code, with no result as it ran out of memory, 8 runs: 3,233 to 10,882 s each on 8 vCPUs (AMD EPYC, Intel Xeon).", "r²SCAN+rVV10 single point of a clean slab, with the search for lower states, in the DFT code (11 atoms): 325 s on 16 vCPUs (AMD EPYC).", "r²SCAN+rVV10 states of a free atom in the DFT code (1 atoms): 54 s on 8 vCPUs (AMD EPYC).", "PBEsol single point of a clean slab, with the search for lower states, in the DFT code (11 atoms): 51 s on 16 vCPUs (AMD EPYC).", "PBEsol states of a free atom in the DFT code (1 atoms): 24 s on 8 vCPUs (AMD EPYC).", "rev-vdW-DF2 single point of a clean slab, with the search for lower states, in the DFT code (11 atoms): 60 s on 16 vCPUs (AMD EPYC).", "rev-vdW-DF2 states of a free atom in the DFT code (1 atoms): 72 s on 8 vCPUs (AMD EPYC).", "RPBE single point of a clean slab, with the search for lower states, in the DFT code (11 atoms): 60 s on 16 vCPUs (AMD EPYC).", "RPBE states of a free atom in the DFT code (1 atoms): 65 s on 8 vCPUs (AMD EPYC)."]}